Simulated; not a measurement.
{"series": "Wet etching by HF₂⁻, with 3 further water molecules: Si(NH₂)₂ in a ring of NH and SiH₂", "what_changes": "the ring's size", "about": "These values are gathered from the members' own records, and the series may have further members that aren't given here. A pair of members is compared in the methods that have both. The methods disagree on it if two put it in opposite orders, each by more than any stated margin, and it's otherwise too close to tell if one is within that margin. Signs are counted likewise. A percentage is null where the mean size is within the margin. Agreement between methods doesn't show that they're right.", "quantities": [{"quantity": "the free-energy barrier at 25 °C, in kJ/mol, as the largest rise from the separate reactants, their complex or an intermediate", "methods_and_checks": ["Each cluster is a free molecule, whose name gives the bond that breaks after a dash, or as atoms 1 and 2 of its SMILES, and one step's rate isn't a film's etch rate. The functionals' values are def2-TZVPD single points by PySCF 2.15.1, in SMD water unless another continuum is named, on B3LYP-D4's structures, which a learned potential proposed, and with B3LYP-D4's vibrations. Any CCSD(T) is Psi4 1.11's DLPNO, with MP2's correction to the basis limit and ωB97M-V's solvation. The separate reactants are the cluster alone, and the etchant with its waters, each at 1 mol/L but for water, which is pure. Every method's barrier is along the path whose top is the lowest found by ωB97M-V, though it may start from a minimum beside that path, and every method's highest free energy is on that same path, which needn't be the lowest by the other methods. These calculations missed their check against measurements. ωB97M-V's barriers are 13 kJ/mol (17%) off on average for molecules in water, and order 49 of 53 clearly different pairs rightly, but its differences are about as far off as the measured ones are large. Against films' etch rates it's 27 kJ/mol (30%) off for Si, Ge and their compounds, and 44 (54%) too low for metals' oxides. It orders only 24 of 35 clear pairs of films rightly, and wrongly makes nitride faster than silica in dilute HF, and Ge slower than Si in H₂O₂."]}, {"quantity": "the path's highest free energy above the separate reactants at 25 °C, in kJ/mol", "methods_and_checks": ["Each cluster is a free molecule, whose name gives the bond that breaks after a dash, or as atoms 1 and 2 of its SMILES, and one step's rate isn't a film's etch rate. The functionals' values are def2-TZVPD single points by PySCF 2.15.1, in SMD water unless another continuum is named, on B3LYP-D4's structures, which a learned potential proposed, and with B3LYP-D4's vibrations. Any CCSD(T) is Psi4 1.11's DLPNO, with MP2's correction to the basis limit and ωB97M-V's solvation. The separate reactants are the cluster alone, and the etchant with its waters, each at 1 mol/L but for water, which is pure. Every method's barrier is along the path whose top is the lowest found by ωB97M-V, though it may start from a minimum beside that path, and every method's highest free energy is on that same path, which needn't be the lowest by the other methods. These calculations missed their check against measurements. ωB97M-V's barriers are 13 kJ/mol (17%) off on average for molecules in water, and order 49 of 53 clearly different pairs rightly, but its differences are about as far off as the measured ones are large. Against films' etch rates it's 27 kJ/mol (30%) off for Si, Ge and their compounds, and 44 (54%) too low for metals' oxides. It orders only 24 of 35 clear pairs of films rightly, and wrongly makes nitride faster than silica in dilute HF, and Ge slower than Si in H₂O₂."], "members": [{"member": "Si(NH₂)₂–NH in the ring Si(NH₂)₂NH(SiH₂NH)", "ωB97M-V": 48.0, "PBE0-D3(BJ)": 49.5, "r²SCAN-D4": 40.3, "LC-ωPBE-D3(BJ)": 49.0, "ωB97M-V in C-PCM": 57.6}, {"member": "Si(NH₂)₂–NH in the ring Si(NH₂)₂NH(SiH₂NH)₂", "ωB97M-V": 56.9, "PBE0-D3(BJ)": 51.4, "r²SCAN-D4": 39.9, "LC-ωPBE-D3(BJ)": 55.0, "ωB97M-V in C-PCM": 61.8}, {"member": "Si(NH₂)₂–NH in the ring Si(NH₂)₂NH(SiH₂NH)₃", "ωB97M-V": 49.7, "PBE0-D3(BJ)": 49.3, "r²SCAN-D4": 42.1, "LC-ωPBE-D3(BJ)": 49.8, "ωB97M-V in C-PCM": 62.0}], "agreement": {"margin": 4.0, "all methods": {"on_each_member's_sign": {"agree": 3, "disagree": 0}, "on_each_pair's_order": {"agree": 0, "disagree": 0, "too_close_to_tell": 3}}, "PBE0-D3(BJ) against ωB97M-V": {"on_each_member's_sign": {"agree": 3, "disagree": 0}, "on_each_pair's_order": {"agree": 0, "disagree": 0, "too_close_to_tell": 3}, "mean_difference": -1.47, "mean_absolute_difference_as_percent_of_the_mean_size": 4.8, "mean_absolute_difference_in_changes_between_members_as_percent_of_their_mean_size": 78.7}, "r²SCAN-D4 against ωB97M-V": {"on_each_member's_sign": {"agree": 3, "disagree": 0}, "on_each_pair's_order": {"agree": 0, "disagree": 0, "too_close_to_tell": 3}, "mean_difference": -10.8, "mean_absolute_difference_as_percent_of_the_mean_size": 20.9, "mean_absolute_difference_in_changes_between_members_as_percent_of_their_mean_size": 105.6}, "LC-ωPBE-D3(BJ) against ωB97M-V": {"on_each_member's_sign": {"agree": 3, "disagree": 0}, "on_each_pair's_order": {"agree": 2, "disagree": 0, "too_close_to_tell": 1}, "mean_difference": -0.267, "mean_absolute_difference_as_percent_of_the_mean_size": 1.9, "mean_absolute_difference_in_changes_between_members_as_percent_of_their_mean_size": 32.6}, "ωB97M-V in C-PCM against ωB97M-V": {"on_each_member's_sign": {"agree": 3, "disagree": 0}, "on_each_pair's_order": {"agree": 1, "disagree": 0, "too_close_to_tell": 2}, "mean_difference": 8.93, "mean_absolute_difference_as_percent_of_the_mean_size": 17.3, "mean_absolute_difference_in_changes_between_members_as_percent_of_their_mean_size": 83.1}}}]}